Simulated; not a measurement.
{"series": "Diffusion of P along interfaces of Ru (hcp)", "what_changes": "the liner or cap", "about": "These values are gathered from the members' own records, and the series may have further members that aren't given here. A pair of members is compared in the methods that have both. The methods disagree on it if two put it in opposite orders, each by more than any stated margin, and it's otherwise too close to tell if one is within that margin. Signs are counted likewise. A percentage is null where the mean size is within the margin. Agreement between methods doesn't show that they're right.", "quantities": [{"quantity": "activation energy in the easiest direction, in eV", "methods_and_checks": ["r²SCAN forms and saddles in the DFT code, from a learned potential's search, with the other methods as single points on those structures, scaled to their own lattices. They're at 0 K, with one defect in a small periodic cell. Each activation energy counts from the lowest state in its own cell, so an interface that binds the mover can have a higher one than the crystal and still carry more. H, B, C, N and O were made to travel only as interstitials. Guests weren't tried inside the liner or cap. This sort missed its lab check, of activation energies along wires' interfaces. Differences between liners or caps were off by 0.39 eV, or 128% of their measured size. Real liners and caps are often amorphous, and ours are crystals."], "members": [{"member": "coincidence interface of Ru(0001) with N-terminated TiN(111)", "r²SCAN": 2.29, "PBEsol": 2.55, "RPBE": 2.05}, {"member": "coincidence interface of Ru(0001) with O-terminated α-quartz SiO2(0001)", "r²SCAN": 2.67, "PBEsol": 2.59, "RPBE": 2.59}, {"member": "coincidence interface of Ru(0001) with Si-terminated 3C-SiC(111)", "r²SCAN": 2.53, "PBEsol": 2.58, "RPBE": 2.27}, {"member": "coincidence interface of Ru(0001) with Ta-terminated WC-type TaN(0001)", "note": "For P in place of Ru, with one Ru vacancy, at the interface: the host can rebuild around it into a structure that is 0.42 eV lower in r²SCAN, at the relaxations' settings. That was set aside, so its forms here are only metastable, and a route through rebuilt ones might have a lower top.", "r²SCAN": 3.78, "PBEsol": 3.87, "RPBE": 3.38}, {"member": "coincidence interface of Ru(0001) with Ti-terminated TiN(111)", "r²SCAN": 3.59, "PBEsol": 3.85, "RPBE": 3.36}, {"member": "coincidence interface of Ru(0001) with β-Si3N4(0001)", "r²SCAN": 3.13, "PBEsol": 3.46, "RPBE": 2.98}], "agreement": {"margin": 0.05, "all methods": {"on_each_member's_sign": {"agree": 6, "disagree": 0}, "on_each_pair's_order": {"agree": 11, "disagree": 0, "too_close_to_tell": 4}}, "PBEsol against r²SCAN": {"on_each_member's_sign": {"agree": 6, "disagree": 0}, "on_each_pair's_order": {"agree": 11, "disagree": 0, "too_close_to_tell": 4}, "mean_difference": 0.152, "mean_absolute_difference_as_percent_of_the_mean_size": 5.9, "mean_absolute_difference_in_changes_between_members_as_percent_of_their_mean_size": 25.7}, "RPBE against r²SCAN": {"on_each_member's_sign": {"agree": 6, "disagree": 0}, "on_each_pair's_order": {"agree": 14, "disagree": 0, "too_close_to_tell": 1}, "mean_difference": -0.227, "mean_absolute_difference_as_percent_of_the_mean_size": 7.6, "mean_absolute_difference_in_changes_between_members_as_percent_of_their_mean_size": 17.5}}}, {"quantity": "segregation energy of the lowest state, in eV (negative where it's bound)", "methods_and_checks": ["r²SCAN forms and saddles in the DFT code, from a learned potential's search, with the other methods as single points on those structures, scaled to their own lattices. They're at 0 K, with one defect in a small periodic cell. Each activation energy counts from the lowest state in its own cell, so an interface that binds the mover can have a higher one than the crystal and still carry more. H, B, C, N and O were made to travel only as interstitials. Guests weren't tried inside the liner or cap. This sort missed its lab check, of activation energies along wires' interfaces. Differences between liners or caps were off by 0.39 eV, or 128% of their measured size. Real liners and caps are often amorphous, and ours are crystals."], "members": [{"member": "coincidence interface of Ru(0001) with N-terminated TiN(111)", "r²SCAN": -0.78, "PBEsol": -0.51, "RPBE": -0.83}, {"member": "coincidence interface of Ru(0001) with O-terminated α-quartz SiO2(0001)", "r²SCAN": -2.22, "PBEsol": -1.86, "RPBE": -1.86}, {"member": "coincidence interface of Ru(0001) with Si-terminated 3C-SiC(111)", "r²SCAN": -1.02, "PBEsol": -0.74, "RPBE": -0.94}, {"member": "coincidence interface of Ru(0001) with Ta-terminated WC-type TaN(0001)", "note": "For P in place of Ru, with one Ru vacancy, at the interface: the host can rebuild around it into a structure that is 0.42 eV lower in r²SCAN, at the relaxations' settings. That was set aside, so its forms here are only metastable, and a route through rebuilt ones might have a lower top.", "r²SCAN": -1.52, "PBEsol": -1.42, "RPBE": -1.4}, {"member": "coincidence interface of Ru(0001) with Ti-terminated TiN(111)", "r²SCAN": -1.39, "PBEsol": -1.34, "RPBE": -1.3}, {"member": "coincidence interface of Ru(0001) with β-Si3N4(0001)", "r²SCAN": -1.96, "PBEsol": -1.91, "RPBE": -1.84}], "agreement": {"margin": 0.05, "all methods": {"on_each_member's_sign": {"agree": 6, "disagree": 0}, "on_each_pair's_order": {"agree": 14, "disagree": 0, "too_close_to_tell": 1}}, "PBEsol against r²SCAN": {"on_each_member's_sign": {"agree": 6, "disagree": 0}, "on_each_pair's_order": {"agree": 14, "disagree": 0, "too_close_to_tell": 1}, "mean_difference": 0.185, "mean_absolute_difference_as_percent_of_the_mean_size": 12.5, "mean_absolute_difference_in_changes_between_members_as_percent_of_their_mean_size": 23.7}, "RPBE against r²SCAN": {"on_each_member's_sign": {"agree": 6, "disagree": 0}, "on_each_pair's_order": {"agree": 14, "disagree": 0, "too_close_to_tell": 1}, "mean_difference": 0.12, "mean_absolute_difference_as_percent_of_the_mean_size": 9.2, "mean_absolute_difference_in_changes_between_members_as_percent_of_their_mean_size": 21.7}}}, {"quantity": "activation energy in the easiest direction less the perfect crystal's, in eV", "methods_and_checks": ["r²SCAN forms and saddles in the DFT code, from a learned potential's search, with the other methods as single points on those structures, scaled to their own lattices. They're at 0 K, with one defect in a small periodic cell. Each activation energy counts from the lowest state in its own cell, so an interface that binds the mover can have a higher one than the crystal and still carry more. H, B, C, N and O were made to travel only as interstitials. Guests weren't tried inside the liner or cap. This sort missed its lab check, of activation energies along wires' interfaces. Differences between liners or caps were off by 0.39 eV, or 128% of their measured size. Real liners and caps are often amorphous, and ours are crystals."], "members": [{"member": "coincidence interface of Ru(0001) with N-terminated TiN(111)", "r²SCAN": -1.33, "PBEsol": -1.41, "RPBE": -1.31}, {"member": "coincidence interface of Ru(0001) with O-terminated α-quartz SiO2(0001)", "r²SCAN": -0.95, "PBEsol": -1.37, "RPBE": -0.76}, {"member": "coincidence interface of Ru(0001) with Si-terminated 3C-SiC(111)", "r²SCAN": -1.09, "PBEsol": -1.38, "RPBE": -1.08}, {"member": "coincidence interface of Ru(0001) with Ta-terminated WC-type TaN(0001)", "note": "For P in place of Ru, with one Ru vacancy, at the interface: the host can rebuild around it into a structure that is 0.42 eV lower in r²SCAN, at the relaxations' settings. That was set aside, so its forms here are only metastable, and a route through rebuilt ones might have a lower top.", "r²SCAN": 0.16, "PBEsol": -0.09, "RPBE": 0.03}, {"member": "coincidence interface of Ru(0001) with Ti-terminated TiN(111)", "r²SCAN": -0.03, "PBEsol": -0.11, "RPBE": 0.0}, {"member": "coincidence interface of Ru(0001) with β-Si3N4(0001)", "r²SCAN": -0.49, "PBEsol": -0.5, "RPBE": -0.37}], "agreement": {"margin": 0.05, "all methods": {"on_each_member's_sign": {"agree": 4, "disagree": 1, "too_close_to_tell": 1}, "on_each_pair's_order": {"agree": 11, "disagree": 0, "too_close_to_tell": 4}}, "PBEsol against r²SCAN": {"on_each_member's_sign": {"agree": 4, "disagree": 1, "too_close_to_tell": 1}, "on_each_pair's_order": {"agree": 11, "disagree": 0, "too_close_to_tell": 4}, "mean_difference": -0.188, "mean_absolute_difference_as_percent_of_the_mean_size": 27.9, "mean_absolute_difference_in_changes_between_members_as_percent_of_their_mean_size": 25.7}, "RPBE against r²SCAN": {"on_each_member's_sign": {"agree": 4, "disagree": 0, "too_close_to_tell": 2}, "on_each_pair's_order": {"agree": 14, "disagree": 0, "too_close_to_tell": 1}, "mean_difference": 0.04, "mean_absolute_difference_as_percent_of_the_mean_size": 12.3, "mean_absolute_difference_in_changes_between_members_as_percent_of_their_mean_size": 17.5}}}, {"quantity": "activation energy of that mover's dilute flux in the easiest direction less the perfect crystal's, in eV (with the segregation energy counted)", "methods_and_checks": ["r²SCAN forms and saddles in the DFT code, from a learned potential's search, with the other methods as single points on those structures, scaled to their own lattices. They're at 0 K, with one defect in a small periodic cell. Each activation energy counts from the lowest state in its own cell, so an interface that binds the mover can have a higher one than the crystal and still carry more. H, B, C, N and O were made to travel only as interstitials. Guests weren't tried inside the liner or cap. This sort missed its lab check, of activation energies along wires' interfaces. Differences between liners or caps were off by 0.39 eV, or 128% of their measured size. Real liners and caps are often amorphous, and ours are crystals."], "members": [{"member": "coincidence interface of Ru(0001) with N-terminated TiN(111)", "r²SCAN": -2.11, "PBEsol": -1.91, "RPBE": -2.13}, {"member": "coincidence interface of Ru(0001) with O-terminated α-quartz SiO2(0001)", "r²SCAN": -3.17, "PBEsol": -3.23, "RPBE": -2.62}, {"member": "coincidence interface of Ru(0001) with Si-terminated 3C-SiC(111)", "r²SCAN": -2.11, "PBEsol": -2.13, "RPBE": -2.02}, {"member": "coincidence interface of Ru(0001) with Ta-terminated WC-type TaN(0001)", "note": "For P in place of Ru, with one Ru vacancy, at the interface: the host can rebuild around it into a structure that is 0.42 eV lower in r²SCAN, at the relaxations' settings. That was set aside, so its forms here are only metastable, and a route through rebuilt ones might have a lower top.", "r²SCAN": -1.36, "PBEsol": -1.51, "RPBE": -1.37}, {"member": "coincidence interface of Ru(0001) with Ti-terminated TiN(111)", "r²SCAN": -1.42, "PBEsol": -1.45, "RPBE": -1.3}, {"member": "coincidence interface of Ru(0001) with β-Si3N4(0001)", "r²SCAN": -2.45, "PBEsol": -2.41, "RPBE": -2.22}], "agreement": {"margin": 0.05, "all methods": {"on_each_member's_sign": {"agree": 6, "disagree": 0}, "on_each_pair's_order": {"agree": 13, "disagree": 2}}, "PBEsol against r²SCAN": {"on_each_member's_sign": {"agree": 6, "disagree": 0}, "on_each_pair's_order": {"agree": 13, "disagree": 1, "too_close_to_tell": 1}, "mean_difference": -0.00333, "mean_absolute_difference_as_percent_of_the_mean_size": 4.0, "mean_absolute_difference_in_changes_between_members_as_percent_of_their_mean_size": 17.0}, "RPBE against r²SCAN": {"on_each_member's_sign": {"agree": 6, "disagree": 0}, "on_each_pair's_order": {"agree": 13, "disagree": 1, "too_close_to_tell": 1}, "mean_difference": 0.16, "mean_absolute_difference_as_percent_of_the_mean_size": 8.1, "mean_absolute_difference_in_changes_between_members_as_percent_of_their_mean_size": 29.7}}}]}